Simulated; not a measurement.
{"formula": "Ti5Si2Te", "space_group": "I4/mcm", "property": "plasma frequency and Fermi velocity", "method": {"name": "r²SCAN", "program": "The DFT code and BoltzTraP2 26.3.1", "known_error": "In our tests on 28 metals, its plasma frequencies missed the measured ones by 13% in the median and were mostly too high, most of all in the magnets Fe and FeSn, at 1.7 and 2.6 times the measured."}, "notes": ["BoltzTraP2 interpolated the bands from 520 irreducible k-points. The sums over the Fermi surface are at 300 K, without spin–orbit coupling. The plasma frequency is Drude's, unscreened. All electrons are taken to have one mean free path λ, which isn't calculated. Correlations that make electrons heavier are left out."], "values": {"plasma_frequency_eV": 2.54, "rms_fermi_velocity_1e5_m_per_s": 2.36, "resistivity_times_mean_free_path_1e-16_ohm_m2": 19.6, "lowest_plasma_frequency_eV": 2.41, "highest_plasma_frequency_eV": 2.79, "resistivity_times_mean_free_path_along_best_axis_1e-16_ohm_m2": 16.1, "resistivity_times_mean_free_path_along_worst_axis_1e-16_ohm_m2": 22.1}, "structure": {"cell": {"a": 6.574, "c": 12.066}, "sites": [["Ti", "4c", 0, 0, 0], ["Ti", "16l", 0.163, 0.663, 0.1426], ["Si", "8h", 0.368, 0.868, 0], ["Te", "4a", 0, 0, 0.25]], "relaxed_in": "r²SCAN", "starting_structure": "a guess, made by putting other elements into another crystal's structure, and relaxing or resizing it with learned potentials"}, "ground_state": {"method": "r²SCAN", "program": "dft", "energy_above_hull_meV_per_atom": 0, "magnetic_order": "none"}, "notes_on_the_results": {"notes": ["The plasma frequency is 2.41 eV in the ab plane and 2.79 along c, with a root mean square of 2.54. On their own k-mesh, these sums have 0.72 states per eV and atom at the Fermi level.", "The resistivity times λ is 22.1 × 10⁻¹⁶ Ω m² in the ab plane and 16.1 along c, with a harmonic mean of 19.6."]}, "run_times": {"this_property": ["r²SCAN single point with band energies, 7 runs (16 atoms, 200 k-points): from 10 s (bands at 38 k-points) to 37 s (bands at 320 k-points) on 16 vCPUs (AMD EPYC), summing to 3.0 min.", "BoltzTraP2, band interpolation and Boltzmann transport, 4 runs (16 atoms, 10 bands): from 6 s (38 irreducible k-points) to 9 s (520 irreducible k-points) on 4 vCPUs (AMD EPYC), summing to 28 s.", "Together these used 49 vCPU-minutes."]}}